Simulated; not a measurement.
{"formula": "CuSiAsS", "space_group": "R3m", "property": "infrared spectrum", "method": {"name": "r²SCAN, from the harmonic vibrations at Γ and the Born charges", "program": "dft", "known_error": "In our tests of r²SCAN on 200 measured infrared and Raman lines of 41 crystals, half of the frequencies were within 1.6% and nine in ten within 7%, soft ones worst, but no intensity was compared with a measurement."}, "notes": ["By symmetry, the optical modes are 3A1 + 3E, seen in both Raman and infrared spectra.", "The lines are at their harmonic, transverse frequencies. Stability away from Γ wasn't calculated. Intensities are areas, averaged over directions and for a mole of the formula as it's written. A relative one has the largest as 100. Brackets give the direction of the field that is absorbed. Only the main shares of the kinetic energy are given. A line with no motion named may still stretch bonds.", "The remaining notes are on the crystal's structure and ground state.", "r²SCAN puts Cu's and Ag's filled d levels too high, so such a compound's gap is typically 0.6 to 1.1 eV too narrow, and can close."], "values": {"infrared_active_lines": 6, "strongest_line_cm-1": 369, "its_intensity_km_per_mol": 417, "total_intensity_km_per_mol": 811, "highest_polar_longitudinal_frequency_cm-1": 578, "lines": [{"frequency_cm-1": 77, "symmetry": "E (⊥ c)", "relative_intensity": 0, "raman_active": true, "kinetic_energy": "Cu 41%, As 36%"}, {"frequency_cm-1": 165, "symmetry": "A1 (∥ c)", "relative_intensity": 1, "raman_active": true, "kinetic_energy": "Cu 68%"}, {"frequency_cm-1": 262, "symmetry": "E (⊥ c)", "relative_intensity": 13, "raman_active": true, "kinetic_energy": "S 72%, Cu 27%"}, {"frequency_cm-1": 290, "symmetry": "A1 (∥ c)", "relative_intensity": 9, "raman_active": true, "kinetic_energy": "As 46%, S 42%"}, {"frequency_cm-1": 369, "symmetry": "E (⊥ c)", "relative_intensity": 100, "raman_active": true, "kinetic_energy": "Si 74%, As 25%"}, {"frequency_cm-1": 561, "symmetry": "A1 (∥ c)", "relative_intensity": 71, "raman_active": true, "kinetic_energy": "Si 67%, S 31%", "motion": "stretches Si–S"}]}, "structure": {"cell": {"a": 3.774, "c": 18.502}, "sites": [["Cu", "3a", 0, 0, 0], ["Si", "3a", 0, 0, 0.4824], ["As", "3a", 0, 0, 0.8708], ["S", "3a", 0, 0, 0.3686]], "relaxed_in": "r²SCAN", "starting_structure": "a guess, made by putting other elements into another crystal's structure, and relaxing or resizing it with learned potentials"}, "ground_state": {"method": "r²SCAN", "program": "dft", "energy_above_hull_meV_per_atom": 0, "magnetic_order": "none"}, "notes_on_the_results": {"notes": ["The Born charges, as means over directions and each element's atoms, are 0.54 for Cu, 2.07 for Si, −1.04 for As and −1.58 for S."]}, "run_times": {"this_property": ["r²SCAN DFPT Γ-point phonons, permittivity and Born charges with their ground state (4 atoms, 500 k-points, 2,048-point k-mesh for the field's response in a reduced basis): 92 s on 16 vCPUs (AMD EPYC)."]}}